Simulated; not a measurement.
{"material": "amorphous Si₆₄Al₂₈Ti₈ oxynitride with 12% N", "family": "silicate, aluminate and oxynitride glasses", "design": {"Al": 28, "Mg": 0, "Sr": 0, "La": 0, "Y": 0, "Sc": 0, "Ta": 0, "Ti": 8, "nitrogen": 12}, "nominal_atomic_percent": {"Si": 23.23, "Al": 10.16, "Ti": 2.9, "O": 56.05, "N": 7.64}, "method": "One small cell of this glass, which a learned potential quenched from the melt. r²SCAN in the DFT code relaxed the atoms without spin, in a cell whose volume the potential had set, and HSE06 was run on the result. A gap lies between a cell's highest filled and lowest empty levels at Γ, so tail and defect states count. The formation energy is from the elements' crystals and O₂ and N₂ molecules, with no correction. The quench is many orders of magnitude faster than any real melt's, and the glass has no hydrogen or pores, so a deposited film may be denser or lighter. This composition may crystallise, unmix or lose nitrogen when it is really melted.", "check_against_measurements": "None of these values has been checked against measurements.", "atoms_in_the_cell": {"Al": 8, "N": 6, "O": 43, "Si": 18, "Ti": 2}, "shows_crystalline_order": false, "formation_energy_ev_per_atom": -2.709, "r2scan_gap_ev": 2.713, "hse06_gap_ev": 3.915, "relaxation": {"converged": true, "steps": 7, "energy_change_ev": -0.11, "largest_force_left_ev_per_angstrom": 0.039}, "structure_from_the_learned_potential": {"cubic_cell_side_angstrom": 10.135, "positions_angstrom": {"Al": [[4.417, 8.985, 9.264], [2.535, 7.77, 3.685], [7.044, 7.314, 0.964], [3.585, 7.057, 6.465], [8.954, 0.951, 4.709], [2.979, 9.964, 7.373], [4.765, 2.182, 8.673], [9.378, 8.229, 3.542]], "N": [[3.143, 8.775, 2.244], [1.42, 4.998, 9.423], [7.915, 8.008, 4.679], [6.001, 8.052, 2.393], [4.782, 3.045, 6.971], [5.002, 0.275, 3.552]], "O": [[1.325, 9.796, 6.911], [0.332, 4.222, 6.999], [1.017, 7.412, 1.005], [3.725, 8.343, 5.017], [8.155, 0.285, 0.802], [6.013, 9.413, 5.996], [6.468, 5.675, 0.698], [6.92, 4.351, 5.887], [9.655, 2.188, 1.981], [10.094, 2.101, 5.277], [3.934, 5.692, 9.77], [8.362, 7.232, 2.389], [2.143, 2.351, 6.856], [5.66, 7.651, 9.576], [9.956, 1.643, 7.792], [8.477, 7.296, 9.987], [2.773, 4.283, 1.594], [0.855, 7.98, 3.918], [2.892, 6.067, 3.863], [6.458, 1.82, 1.925], [4.149, 0.531, 8.49], [9.944, 6.525, 8.244], [6.32, 1.748, 9.417], [3.754, 0.712, 5.879], [8.8, 9.964, 6.205], [0.727, 4.102, 3.426], [0.735, 10.016, 1.162], [4.75, 5.821, 6.251], [7.701, 7.905, 7.422], [5.331, 9.936, 0.738], [6.087, 5.095, 8.312], [9.321, 10.067, 3.235], [8.275, 3.868, 3.544], [7.319, 1.293, 4.456], [3.191, 3.104, 4.582], [2.728, 8.973, 9.796], [9.502, 4.772, 1.307], [6.484, 5.76, 3.752], [5.721, 3.184, 3.873], [9.566, 9.213, 8.601], [2.091, 6.26, 6.906], [3.846, 8.399, 7.571], [3.596, 3.092, 9.588]], "Si": [[3.535, 2.446, 6.009], [6.877, 4.284, 4.262], [7.516, 8.789, 6.07], [1.052, 5.456, 7.801], [0.543, 2.643, 6.681], [10.01, 0.064, 7.422], [4.807, 9.234, 2.24], [1.916, 8.832, 1.025], [6.623, 0.937, 0.609], [7.018, 7.245, 3.465], [4.692, 9.715, 5.078], [9.521, 0.596, 1.698], [6.101, 1.638, 3.485], [5.516, 5.953, 9.579], [2.925, 4.442, 10.11], [8.876, 7.758, 8.505], [5.583, 4.571, 6.835], [9.554, 3.725, 2.567]], "Ti": [[0.085, 6.051, 0.261], [2.516, 4.392, 3.39]]}}, "structure_relaxed_by_dft": {"cubic_cell_side_angstrom": 10.135, "positions_angstrom": {"Al": [[4.396, 8.975, 9.249], [2.54, 7.77, 3.666], [7.045, 7.297, 0.956], [3.569, 7.054, 6.463], [8.965, 0.949, 4.691], [2.968, 9.984, 7.373], [4.76, 2.194, 8.689], [9.387, 8.192, 3.536]], "N": [[3.15, 8.762, 2.219], [1.442, 5.036, 9.395], [7.921, 7.977, 4.677], [6.005, 8.055, 2.378], [4.765, 3.071, 6.998], [5.032, 0.278, 3.551]], "O": [[1.323, 9.769, 6.895], [0.358, 4.19, 6.991], [1.027, 7.403, 1.02], [3.732, 8.351, 4.997], [8.159, 0.3, 0.785], [6.019, 9.398, 5.991], [6.464, 5.667, 0.705], [6.914, 4.367, 5.892], [9.64, 2.182, 2.046], [10.116, 2.07, 5.288], [3.936, 5.72, 9.776], [8.347, 7.209, 2.391], [2.154, 2.303, 6.88], [5.653, 7.657, 9.577], [9.962, 1.615, 7.804], [8.484, 7.283, 9.981], [2.74, 4.344, 1.596], [0.869, 7.999, 3.934], [2.882, 6.063, 3.877], [6.487, 1.839, 1.925], [4.123, 0.54, 8.513], [9.922, 6.487, 8.237], [6.328, 1.748, 9.409], [3.77, 0.712, 5.886], [8.807, 9.945, 6.187], [0.726, 4.131, 3.472], [0.713, 9.999, 1.16], [4.744, 5.831, 6.257], [7.685, 7.884, 7.408], [5.322, 9.957, 0.746], [6.074, 5.091, 8.329], [9.297, 10.04, 3.228], [8.269, 3.907, 3.544], [7.337, 1.319, 4.46], [3.179, 3.13, 4.605], [2.692, 8.979, 9.767], [9.568, 4.764, 1.317], [6.441, 5.766, 3.758], [5.724, 3.188, 3.877], [9.567, 9.173, 8.575], [2.065, 6.264, 6.869], [3.83, 8.414, 7.557], [3.604, 3.113, 9.609]], "Si": [[3.539, 2.472, 6.016], [6.866, 4.297, 4.271], [7.52, 8.77, 6.055], [1.049, 5.453, 7.774], [0.557, 2.612, 6.695], [10.014, 0.046, 7.41], [4.813, 9.239, 2.231], [1.918, 8.83, 1.014], [6.625, 0.949, 0.605], [7.012, 7.236, 3.456], [4.696, 9.722, 5.074], [9.508, 0.594, 1.712], [6.121, 1.653, 3.479], [5.516, 5.953, 9.591], [2.938, 4.47, 10.118], [8.865, 7.721, 8.488], [5.583, 4.59, 6.847], [9.568, 3.744, 2.593]], "Ti": [[0.11, 6.046, 0.25], [2.515, 4.411, 3.395]]}}, "run_times": ["a learned potential's quench at 7 K/ps in LAMMPS, 4 melts to a run, 4 runs (397 to 402 atoms): 3,703 to 4,072 s each on 4 vCPUs (AMD EPYC).", "a learned potential's quench of 6 small cells in LAMMPS (80 atoms): 193 s on 4 vCPUs (AMD EPYC).", "r²SCAN relaxation, 6 runs (77 to 80 atoms): 20 to 100 s each on 16 vCPUs (AMD EPYC, Intel Xeon).", "r²SCAN single point, 6 runs (77 to 80 atoms): 5 to 13 s each on 16 vCPUs (AMD EPYC, Intel Xeon).", "HSE06 single point, 6 runs (77 to 80 atoms): 12 to 29 s each on 16 vCPUs (AMD EPYC, Intel Xeon)."]}